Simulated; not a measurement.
{"formula": "Fr2Rb3H5", "space_group": "C2/m", "property": "band gap", "method": {"name": "HSE06, without phonons or spin–orbit coupling, but for the values that name the coupling", "program": "dft", "known_error": "In our tests on 150 semiconductors to which it gave 1 to 4 eV, HSE06 missed the measured gap by 0.3 eV on average, and was up to about 1 eV too narrow in ionic ones."}, "notes": ["The change that spin–orbit coupling makes to the gap is from HSE06 made self-consistent with it.", "Coordinates of k are in the reciprocal axes of the conventional cell.", "The remaining notes are on the crystal's structure and ground state.", "Nearly all the compounds of Fr from which the hull is built are copies of like elements' compounds, so a missing competing phase is likelier than usual."], "structure": {"cell": {"a": 15.228, "b": 4.318, "c": 10.945, "beta": 125.67}, "sites": [["Fr", "4i", 0.1749, 0, 0.7701], ["Rb", "2a", 0, 0, 0], ["Rb", "4i", 0.3875, 0, 0.6236], ["H", "2d", 0, 0.5, 0.5], ["H", "4i", 0.1979, 0, 0.3105], ["H", "4i", 0.408, 0, 0.0858]], "relaxed_in": "r²SCAN+rVV10", "starting_structure": "a guess, made by putting other elements into another crystal's structure, with its cell estimated from like compounds, by learned potentials and a fit to DFT's volumes"}, "values": {"band_gap_eV": 3.42, "gap_type": "indirect, but nearly direct", "valence_top_at": "zone-boundary point k = (1, 0, −0.5)", "conduction_bottom_at": "zone-boundary point k = (0, 0, 0.5)", "least_direct_gap_eV": 3.43, "least_direct_gap_at": "zone-boundary point k = (1, 0, −0.5)", "band_gap_with_spin_orbit_eV": 3.39, "least_direct_gap_with_spin_orbit_eV": 3.41}, "ground_state": {"method": "r²SCAN+rVV10", "program": "dft", "energy_above_hull_meV_per_atom": 21, "band_gap_eV": 2.8, "band_gap_with_spin_orbit_eV": 2.79, "magnetic_order": "none"}, "run_times": {"this_property": ["HSE06 single point with band energies, 2 runs (10 atoms): 9 s (36 k-points, bands at 3 k-points) and 16 s (24 k-points, bands at 2 k-points) on 16 vCPUs (Intel Xeon).", "HSE06+SOC single point with band energies (10 atoms, 24 k-points, bands at 2 k-points): 8.9 min on 32 vCPUs (Intel Xeon).", "Together these used 4.9 vCPU-hours."]}}